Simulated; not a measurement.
{"series": "Single impacts of Cl on a monolayer of MoS₂, along the normal, aimed at point 1 of an evenly scattered sequence", "what_changes": "the impact's energy", "about": "These values are gathered from the members' own records, and the series may have further members that aren't given here. A pair of members is compared in the methods that have both. The methods disagree on it if two put it in opposite orders, each by more than any stated margin, and it's otherwise too close to tell if one is within that margin. Signs are counted likewise. A percentage is null where the mean size is within the margin. Agreement between methods doesn't show that they're right.", "quantities": [{"quantity": "the share of its energy that the projectile takes away, in %", "methods_and_checks": ["Each value is from one trajectory of a neutral atom into a slab at rest, by Born–Oppenheimer dynamics in VASP in the functional that is named. It hasn't been checked against measurements. The periodic cells are small, which can change what leaves and the damage. Such cells were tested against much larger ones with Ar, on a learned potential. Where either cell lost an atom off its top, both lost as many in about 70%. The counts of broken bonds differed by 28% of their mean. Bonds are judged by distance."], "members": [{"member": "5 eV", "note": "In r²SCAN: The Cl is reflected, and keeps 1.50 eV (30.1% of its energy). Nothing else leaves within 212 fs. No bond is left broken or new.", "r²SCAN": 30.1}, {"member": "25 eV", "note": "In r²SCAN: The Cl stays, and once relaxed lies 2.4 Å above the host's top, bonded to 1 S (2.45 Å). Nothing leaves within 700 fs. Once relaxed, the slab's remaining atoms are within 0.1 Å of their places, and no bond between them is broken or new. Its own record lists a doubt.", "r²SCAN": 0.0}]}, {"quantity": "the projectile's greatest depth beneath the host's highest atom, in Å", "methods_and_checks": ["Each value is from one trajectory of a neutral atom into a slab at rest, by Born–Oppenheimer dynamics in VASP in the functional that is named. It hasn't been checked against measurements."], "members": [{"member": "5 eV", "r²SCAN": -1.01}, {"member": "25 eV", "note": "Its own record lists a doubt.", "r²SCAN": 1.39}]}, {"quantity": "the greatest kinetic energy of any of the slab's atoms, in eV", "methods_and_checks": ["Each value is from one trajectory of a neutral atom into a slab at rest, by Born–Oppenheimer dynamics in VASP in the functional that is named. It hasn't been checked against measurements."], "members": [{"member": "5 eV", "r²SCAN": 0.87}, {"member": "25 eV", "note": "Its own record lists a doubt.", "r²SCAN": 4.36}]}, {"quantity": "the potential energy at the step with the greatest force on the projectile, in eV", "methods_and_checks": ["Single points in VASP on structures from one r²SCAN trajectory for each member, counted from the slab at rest and the projectile far away. All the methods share those structures, and what an impact leaves is partly chance, so their agreement doesn't make a jump between members a trend. No such energy has been checked against a measurement."], "members": [{"member": "5 eV", "r²SCAN": 3.71, "r²SCAN+rVV10": 3.53, "PBEsol": 2.89, "RPBE": 4.16}, {"member": "25 eV", "note": "Its own record lists a doubt.", "r²SCAN": 9.84, "r²SCAN+rVV10": 9.65, "PBEsol": 8.73, "RPBE": 10.25}], "agreement": {"margin": 0.2, "all methods": {"on_each_member's_sign": {"agree": 2, "disagree": 0}, "on_each_pair's_order": {"agree": 1, "disagree": 0}}, "r²SCAN+rVV10 against r²SCAN": {"on_each_member's_sign": {"agree": 2, "disagree": 0}, "on_each_pair's_order": {"agree": 1, "disagree": 0}, "mean_difference": -0.185, "mean_absolute_difference_as_percent_of_the_mean_size": 2.7, "mean_absolute_difference_in_changes_between_members_as_percent_of_their_mean_size": 0.2}, "PBEsol against r²SCAN": {"on_each_member's_sign": {"agree": 2, "disagree": 0}, "on_each_pair's_order": {"agree": 1, "disagree": 0}, "mean_difference": -0.965, "mean_absolute_difference_as_percent_of_the_mean_size": 14.2, "mean_absolute_difference_in_changes_between_members_as_percent_of_their_mean_size": 4.7}, "RPBE against r²SCAN": {"on_each_member's_sign": {"agree": 2, "disagree": 0}, "on_each_pair's_order": {"agree": 1, "disagree": 0}, "mean_difference": 0.43, "mean_absolute_difference_as_percent_of_the_mean_size": 6.3, "mean_absolute_difference_in_changes_between_members_as_percent_of_their_mean_size": 0.7}}}]}